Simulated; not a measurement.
{"formula": "KBiTe2O8", "space_group": "C2/c", "property": "effective masses", "method": {"name": "r²SCAN without spin–orbit coupling or phonons, as the bare bands' conductivity masses, averaged over each edge's carriers at 300 K", "program": "The DFT code and BoltzTraP2 26.3.1", "known_error": "In our tests against HSE06 with spin–orbit coupling, r²SCAN's mean masses were 8% off for the electrons of 12 semiconductors and 13% off for the holes of nine, which were mostly too light."}, "notes": ["A carrier's mass is the harmonic mean over directions.", "The distance to the next band is the least at one k-point, among the states within 0.1 eV of the edge.", "Spin–orbit coupling on its heavy atoms can change the masses markedly.", "Coordinates of k are in the reciprocal axes of the conventional cell.", "The remaining notes are on the crystal's structure and ground state.", "With spin–orbit coupling a gap in r²SCAN is usually too narrow, so it needn't be nearer the real one than the gap without."], "values": {"electron_mass_mₑ": 0.88, "electron_masses_by_direction_mₑ": {"at 5° from c": 0.57, "along b": 1.1, "at 5° from the normal to the bc plane": 1.4}, "electron_density_of_states_mass_mₑ": 1.4, "effective_density_of_conduction_states_at_300_K_per_cm3": 4.2e+19, "conduction_bottom_at": "near k = (0.11, 1, 0.1)", "distance_to_the_next_conduction_band_eV": 0.74, "hole_mass_mₑ": 1.7, "hole_masses_by_direction_mₑ": {"at 9° from a": 1.4, "along b": 1.5, "at 9° from the normal to the ab plane": 2.4}, "hole_density_of_states_mass_mₑ": 1.7, "effective_density_of_valence_states_at_300_K_per_cm3": 5.4e+19, "valence_top_at": "Γ", "distance_to_the_next_valence_band_eV": 0.53}, "structure": {"cell": {"a": 10.723, "b": 11.182, "c": 7.317, "beta": 130.04}, "sites": [["K", "4e", 0, 0.2131, 0.25], ["Bi", "4e", 0, 0.8008, 0.25], ["Te", "8f", 0.19, 0.4903, 0.695], ["O", "8f", 0.0194, 0.3943, 0.9731], ["O", "8f", 0.129, 0.087, 0.6756], ["O", "8f", 0.1871, 0.4363, 0.4372], ["O", "8f", 0.2117, 0.1526, 0.1422]], "relaxed_in": "r²SCAN", "starting_structure": "a guess, made by putting other elements into another crystal's structure, and relaxing or resizing it with learned potentials"}, "ground_state": {"method": "r²SCAN", "program": "dft", "energy_above_hull_meV_per_atom": 0, "magnetic_order": "none"}, "notes_on_the_results": {"notes": ["The remaining notes are on the crystal's structure and ground state.", "Without spin–orbit coupling, a wide gap in r²SCAN of an oxide of Bi is typically within about 10% of the measured edge of absorption."]}, "run_times": {"this_property": ["r²SCAN single point with band energies, 5 runs (24 atoms, 32 k-points): from 18 s (bands at 53 k-points) to 57 s (bands at 320 k-points) on 16 vCPUs (Intel Xeon), summing to 3.5 min.", "r²SCAN single point with band energies (24 atoms, 32 k-points, bands at 1 k-point): 10 s on 4 vCPUs (Intel Xeon).", "BoltzTraP2, band interpolation and Boltzmann transport (24 atoms, 3 bands, 557 irreducible k-points): 4 s on 4 vCPUs (AMD EPYC).", "Together these used 56 vCPU-minutes."]}}